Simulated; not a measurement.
{"series": "Covers on the 1.19 nm (0001) film of Co (hcp)", "what_changes": "the element on its upper face, at 9.6 atoms per nm²", "about": "These values are gathered from the members' own records, and the series may have further members that aren't given here. A pair of members is compared in the methods that have both. The methods disagree on it if two put it in opposite orders, each by more than any stated margin, and it's otherwise too close to tell if one is within that margin. Signs are counted likewise. A percentage is null where the mean size is within the margin. Agreement between methods doesn't show that they're right.", "quantities": [{"quantity": "the change in the ballistic conductance along [11-20], in % of the bare film's", "methods_and_checks": ["Plane-wave DFT in VASP, for perfect, free-standing cuts through the crystal, relaxed in PBEsol, and scaled to each other method's lattice. The cover has one atom in every 2 repeats of the bare film, or 9.6 per nm². It's perfectly ordered, so it changes the bands but scatters nothing. Its atoms lie 2.5 Å apart, in rows that are 4.3 Å apart and run at 60° to [11-20] and 30° to [1-100]. Sizes are nominal. The ballistic conductance counts the open channels at 300 K, and isn't a resistivity. It hasn't been checked against measurements."], "members": [{"member": "Cl", "note": "Cl atoms this close in their rows probably repel one another, so they bind more weakly than in a sparser cover, and their overlap may be much of the change in conductance. Of the bare film. A start with moments didn't settle or gave no result, so a lower magnetic state may be missed.", "PBEsol": -20.0, "r²SCAN": -11.0, "RPBE": -21.0}, {"member": "F", "note": "Of the bare film. A start with moments didn't settle or gave no result, so a lower magnetic state may be missed.", "PBEsol": -24.0, "r²SCAN": -19.0, "RPBE": -24.0}, {"member": "H", "note": "Of the bare film. A start with moments didn't settle or gave no result, so a lower magnetic state may be missed.", "PBEsol": -18.0, "r²SCAN": -17.0, "RPBE": -19.0}, {"member": "N", "note": "Of the bare film. A start with moments didn't settle or gave no result, so a lower magnetic state may be missed.", "PBEsol": -23.0, "r²SCAN": -22.0, "RPBE": -22.0}, {"member": "O", "note": "Of the bare film. A start with moments didn't settle or gave no result, so a lower magnetic state may be missed.", "PBEsol": -28.0, "r²SCAN": -27.0, "RPBE": -25.0}], "agreement": {"margin": 3.0, "all methods": {"on_each_member's_sign": {"agree": 5, "disagree": 0}, "on_each_pair's_order": {"agree": 2, "disagree": 0, "too_close_to_tell": 8}}, "r²SCAN against PBEsol": {"on_each_member's_sign": {"agree": 5, "disagree": 0}, "on_each_pair's_order": {"agree": 6, "disagree": 0, "too_close_to_tell": 4}, "mean_difference": 3.4, "mean_absolute_difference_as_percent_of_the_mean_size": 15.0, "mean_absolute_difference_in_changes_between_members_as_percent_of_their_mean_size": 83.3}, "RPBE against PBEsol": {"on_each_member's_sign": {"agree": 5, "disagree": 0}, "on_each_pair's_order": {"agree": 3, "disagree": 0, "too_close_to_tell": 7}, "mean_difference": 0.4, "mean_absolute_difference_as_percent_of_the_mean_size": 5.3, "mean_absolute_difference_in_changes_between_members_as_percent_of_their_mean_size": 41.7}}}, {"quantity": "the change in the ballistic conductance along [1-100], in % of the bare film's", "methods_and_checks": ["Plane-wave DFT in VASP, for perfect, free-standing cuts through the crystal, relaxed in PBEsol, and scaled to each other method's lattice. The cover has one atom in every 2 repeats of the bare film, or 9.6 per nm². It's perfectly ordered, so it changes the bands but scatters nothing. Its atoms lie 2.5 Å apart, in rows that are 4.3 Å apart and run at 60° to [11-20] and 30° to [1-100]. Sizes are nominal. The ballistic conductance counts the open channels at 300 K, and isn't a resistivity. It hasn't been checked against measurements."], "members": [{"member": "Cl", "note": "Cl atoms this close in their rows probably repel one another, so they bind more weakly than in a sparser cover, and their overlap may be much of the change in conductance. Of the bare film. A start with moments didn't settle or gave no result, so a lower magnetic state may be missed.", "PBEsol": -8.0, "r²SCAN": 5.0, "RPBE": -6.0}, {"member": "F", "note": "Of the bare film. A start with moments didn't settle or gave no result, so a lower magnetic state may be missed.", "PBEsol": -13.0, "r²SCAN": -8.0, "RPBE": -11.0}, {"member": "H", "note": "Of the bare film. A start with moments didn't settle or gave no result, so a lower magnetic state may be missed.", "PBEsol": -6.0, "r²SCAN": -2.0, "RPBE": -5.0}, {"member": "N", "note": "Of the bare film. A start with moments didn't settle or gave no result, so a lower magnetic state may be missed.", "PBEsol": -14.0, "r²SCAN": -10.0, "RPBE": -13.0}, {"member": "O", "note": "Of the bare film. A start with moments didn't settle or gave no result, so a lower magnetic state may be missed.", "PBEsol": -16.0, "r²SCAN": -17.0, "RPBE": -15.0}], "agreement": {"margin": 3.0, "all methods": {"on_each_member's_sign": {"agree": 3, "disagree": 1, "too_close_to_tell": 1}, "on_each_pair's_order": {"agree": 6, "disagree": 0, "too_close_to_tell": 4}}, "r²SCAN against PBEsol": {"on_each_member's_sign": {"agree": 3, "disagree": 1, "too_close_to_tell": 1}, "on_each_pair's_order": {"agree": 6, "disagree": 0, "too_close_to_tell": 4}, "mean_difference": 5.0, "mean_absolute_difference_as_percent_of_the_mean_size": 47.4, "mean_absolute_difference_in_changes_between_members_as_percent_of_their_mean_size": 111.5}, "RPBE against PBEsol": {"on_each_member's_sign": {"agree": 5, "disagree": 0}, "on_each_pair's_order": {"agree": 6, "disagree": 0, "too_close_to_tell": 4}, "mean_difference": 1.4, "mean_absolute_difference_as_percent_of_the_mean_size": 12.3, "mean_absolute_difference_in_changes_between_members_as_percent_of_their_mean_size": 11.5}}}]}